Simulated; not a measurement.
{"formula": "Sc6Ir5Cu", "space_group": "Immm", "property": "Bader charges", "method": {"name": "r²SCAN, with Bader's analysis of the density", "program": "our DFT code", "known_error": "In our tests on over 100 crystals, our DFT code's and VASP's mean charges of an element differed by 0.01 e in the median, and by about 0.3 e at most, in perchlorates, where our DFT code's match a calculation with all the electrons."}, "notes": ["Sites are numbered by element in the order of the structure's list, and are given only where an element's atoms differ by 0.05 e or more.", "A Bader charge is not an oxidation state: in a salt it's usually smaller, and in an alloy it also counts how the atoms share the space.", "Our own script averages the atoms' charges, and gives any maximum of the density on a bond between two like atoms of a non-metal or metalloid to those atoms.", "Electrons between the atoms, as in an electride, count as an atom's unless the density has a maximum there.", "The values leave out spin–orbit coupling."], "structure": {"cell": {"a": 4.574, "b": 6.345, "c": 13.744}, "sites": [["Sc", "4g", 0, 0.2504, 0], ["Sc", "8l", 0, 0.2495, 0.3328], ["Ir", "2b", 0, 0.5, 0.5], ["Ir", "4i", 0, 0, 0.1659], ["Ir", "4j", 0.5, 0, 0.3335], ["Cu", "2c", 0.5, 0.5, 0]], "relaxed_in": "r²SCAN", "starting_structure": "a guess, made by putting other elements into another crystal's structure, and relaxing or resizing it with learned potentials"}, "values": {"mean_charges_e": {"Sc": 1.61, "Ir": -1.78, "Cu": -0.76}, "charges_of_unlike_sites_e": {"Ir1": -1.86, "Ir2": -1.65, "Ir3": -1.87}, "mean_basin_volumes_Å3": {"Sc": 9.7, "Ir": 24.7, "Cu": 17.4}}, "ground_state": {"method": "r²SCAN", "program": "our DFT code", "energy_above_hull_meV_per_atom": 0, "magnetic_order": "none"}, "run_times": {"this_property": ["Our DFT code, r²SCAN single point with Bader charges (12 atoms, 480 k-points): 10 s on 16 vCPUs (AMD EPYC)."]}}